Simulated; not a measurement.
{"formula": "La3YZr4O14", "space_group": "R-3m", "property": "lattice thermal conductivity", "of": {"temperature_K": 300}, "method": {"name": "harmonic phonons by finite displacements in r²SCAN", "program": "Our DFT code for the forces and phonopy 4.13 for the interpolation, with our own scripts for the force constants and sums", "known_error": "In our tests of r²SCAN, 11 of 136 crystals with a measured structure had an imaginary mode, and in 7 crystals whose lowest mode was at 20i to 73i cm⁻¹, VASP's lay within 9 cm⁻¹ of it."}, "notes": ["The remaining notes are on the crystal's structure and ground state.", "The gap in r²SCAN is typically 20 to 30% too narrow, by our tests."], "caution": "Some of these results are doubtful; see the notes after them.", "values": {"conductivity_W_per_m_K": null}, "structure": {"cell": {"a": 7.594, "c": 18.588}, "sites": [["La", "9d", 0.5, 0, 0.5], ["Y", "3a", 0, 0, 0], ["Zr", "3b", 0, 0, 0.5], ["Zr", "9e", 0.5, 0, 0], ["O", "6c", 0, 0, 0.119], ["O", "18h", 0.1389, 0.8611, 0.4445], ["O", "18h", 0.1402, 0.8598, 0.6933]], "relaxed_in": "r²SCAN", "starting_structure": "a guess, made by putting other elements into another crystal's structure, and relaxing or resizing it with learned potentials"}, "ground_state": {"method": "r²SCAN", "program": "our DFT code", "energy_above_hull_meV_per_atom": 16, "magnetic_order": "none"}, "notes_on_the_results": {"notes": ["No conductivity was calculated, since the Boltzmann equation needs every phonon to be real.", "There are imaginary modes at 4 of the 4 wavevectors that were calculated. The lowest calculated mode is 80i cm⁻¹ at Γ. It has 75% of its kinetic energy on Y and 16% on O, and moves the atoms mostly perpendicular to c. Y moves furthest. So the crystal would distort at 0 K, unless zero-point motion prevents it. Heat can make such a structure stable, which harmonic phonons can't show."]}, "run_times": {"this_property": ["Our DFT code, r²SCAN single point (22 atoms, 4×4×4 k-mesh): 16 s on 4 vCPUs (AMD EPYC).", "Our DFT code, r²SCAN single point, 69 runs: from 8 s (22 atoms, 4×4×4 k-mesh) to 40 s (44 atoms, 32 k-points) on 16 vCPUs, summing to 27 min.", "Our DFT code, r²SCAN DFPT permittivity and Born charges with their ground state (22 atoms, 3×3×3 k-mesh, further k-points of its own for the field's response): 30 s on 16 vCPUs (AMD EPYC).", "phonopy, phonon spectrum and thermal properties from given force constants (22 atoms): 4 s on 4 vCPUs (AMD EPYC).", "phonopy, phonon density of states from given force constants (22 atoms): 2 s on 4 vCPUs (AMD EPYC).", "Together these used 7.3 vCPU-hours."]}}